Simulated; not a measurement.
{"formula": "CdRh2S4", "space_group": "Fd-3m", "property": "effective masses", "method": {"name": "r²SCAN without spin–orbit coupling or phonons, as the bare bands' conductivity masses, averaged over each edge's carriers at 300 K", "program": "The DFT code and BoltzTraP2 26.3.1", "known_error": "We have no test on the edges of a gap that may lie between d levels, whose masses depend strongly on the functional."}, "notes": ["The distance to the next band is the least at one k-point, among the states within 0.1 eV of the edge.", "Coordinates of k are in the reciprocal axes of the conventional cell."], "caution": "Some of these results are doubtful; see the notes after them.", "values": {"electron_mass_mₑ": 0.36, "electron_density_of_states_mass_mₑ": 1.2, "effective_density_of_conduction_states_at_300_K_per_cm3": 3.1e+19, "conduction_bottom_at": "near k = (0.89, 0, 0)", "distance_to_the_next_conduction_band_eV": 0.0, "hole_mass_mₑ": 1.9, "hole_density_of_states_mass_mₑ": 8.7, "effective_density_of_valence_states_at_300_K_per_cm3": 6.4e+20, "valence_top_at": "near k = (0.66, 0.66, 0)", "distance_to_the_next_valence_band_eV": 0.0}, "structure": {"origin_choice": 2, "cell": {"a": 10.201}, "sites": [["Cd", "8a", 0.125, 0.125, 0.125], ["Rh", "16d", 0.5, 0.5, 0.5], ["S", "32e", 0.2677, 0.2677, 0.2677]], "relaxed_in": "r²SCAN", "starting_structure": "a guess, made by putting other elements into a structure that a learned potential had relaxed, and scaling its cell"}, "ground_state": {"method": "r²SCAN", "program": "dft", "energy_above_hull_meV_per_atom": 0, "magnetic_order": "none"}, "notes_on_the_results": {"notes": ["HSE06 puts the valence top near k = (0.5, 0.5, 0), so the holes' masses may differ from these.", "The gap of these bands, 1.07 eV, is well under HSE06's with spin–orbit coupling, 1.94, but HSE06 can overstate the gaps of such compounds, so either may be the nearer.", "The remaining notes are on the crystal's structure and ground state.", "At its size, the gap in r²SCAN is typically 20 to 40% too narrow, by our tests, and can be under half the real one."]}, "run_times": {"this_property": ["r²SCAN single point with band energies, 2 runs (14 atoms, 4×4×4 k-mesh): 6 s (bands at 1 k-point) and 11 s (bands at 16 k-points) on 4 vCPUs (AMD EPYC).", "r²SCAN single point with band energies, 5 runs (14 atoms, 4×4×4 k-mesh): from 8 s (bands at 106 k-points) to 20 s (bands at 320 k-points) on 16 vCPUs (AMD EPYC), summing to 68 s.", "BoltzTraP2, band interpolation and Boltzmann transport (14 atoms, 10 bands, 420 irreducible k-points): 18 s on 4 vCPUs (Intel Xeon).", "Together these used 20 vCPU-minutes."]}}